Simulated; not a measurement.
{"film": "amorphous In–Ga–Zn oxide (In:Ga:Zn = 2:1:1)", "defect": "an added H₂ molecule", "series": "H₂ molecules in amorphous In–Ga–Zn oxide (In:Ga:Zn = 2:1:1), from site to site", "method": "Plane-wave PAW DFT in our DFT code, at the one k-point (¼, ¼, ¼) and at the film's own fixed lattice. r²SCAN found the structures, with the middle of a smooth cutoff at 330 eV in the searches and then at 540 eV. HSE06, DD-PBE0 and HISS are single points at those structures, at 510 eV. DD-PBE0 has 1/ε∞ = 0.267 of exact exchange, by the film's calculated ε∞, and HISS is a double range-separated hybrid. An even number of electrons was relaxed without spin, and then tested for a lower magnetic state in r²SCAN, but in the hybrids only at saddles with a narrow gap. \"HSE06, relaxed\" is no single point, but has each structure converged again in HSE06. At each charge DFT relaxed starting structures about the site, and for a full shell that stayed there a learned potential proposed more. The lowest form at the site was taken, which needn't be the lowest in the cell. Where hops were searched, it then settled, step by step, into any lower minimum that it reaches with its electrons kept, either over less than 0.2 eV or, if that minimum is no hop away, by a way no higher than its lowest hop. Values are for the settled form unless they say otherwise. Only intact H₂ was searched, and a split pair may lie lower. Its turning is treated as a harmonic vibration, which is crude in a wide void. A hop moves an O or H by over 1.5 Å to another site, or changes what an H is bonded to. It keeps any trapped electrons at every minimum and saddle on its way, and in r²SCAN has a barrier back of at least 0.15 eV. Its barrier is r²SCAN's highest saddle over the start, with no zero-point energy or correction for images. Where it has several, those within 0.1 eV of that one were tested too, and some lower ones, as where its prefactor is large. Its rate adds the waiting time over any of them that lengthens the wait by a quarter or more in some method. An untested one may still be the slowest. A rate is along that one way, and counts no time in any minimum but the start. A hop's end may fall further. A single hop may be undone, so these aren't the activation energies of diffusion. Climbing-image nudged elastic bands (NEBs) ran towards the likeliest neighbouring minima. A saddle was sought at each hump, and any that converged was relaxed down both sides, until saddles, or NEBs with no hump, joined the two ends, or a few rounds had run. The lowest hops found are given, with each sort of end in turn. Rates are from harmonic transition-state theory with quantum modes and no thermal expansion, times Skodje and Truhlar's tunnelling factor for a parabolic barrier. A prefactor is one saddle's rate divided by exp(−barrier/kT), so it includes the zero-point energy, which the barrier leaves out. Every method's rate has r²SCAN's prefactor, in which any other mode within 15 cm⁻¹ of zero counts as 15. The modes are the whole cell's, at the lower cutoff. Structures and charges are r²SCAN's. In, Ga and Zn count as bonded to O within 2.65, 2.35 and 2.5 Å, and to H within 2.45, 2.2 and 2.25. A bond to O is broken or made if it passes that by 0.15 Å on both sides. Coordinates are in Å from the O, the vacant site, the H or the middle of two H.", "film's_making": "The film is modelled by 8 cubic, periodic and stoichiometric cells of 171 atoms, with no surface and no hydrogen of their own. A learned potential cooled each from a melt, at 10 K/ps from 1,900 to 700 K, at no pressure. r²SCAN relaxed the cells to zero pressure, though a cube keeps a shear stress of about 1 GPa, and aged them: it put a vacancy (neutral, and +2) or a proton at each O, or a hydride beside each metal atom, relaxed, undid that and relaxed again, and kept any form that was over 0.04 eV lower with no O–O or metal–metal bond. A wider search can still find lower ones. A sputtered or ALD film isn't made so, and its structure may differ.", "known_errors": "At 34 sites r²SCAN's search was repeated with twice the effort and another seed. Of their 50 lowest barriers, 37 stayed within 0.05 eV. The rest moved by a median of 24%, and three several-fold, mostly as the defect began in another form. At the full cutoff and with opposite finite differences, 12 hops' r²SCAN prefactors moved by 0.08 of a decade (root mean square; 20%), but the harmonic approximation itself wasn't tested. Converged again in cells eight times as large, in r²SCAN at the lower cutoff, 61 barriers moved by 0.10 eV (root mean square; 12% of their mean), and most where the defect rearranges the film widely. Nine more had saddles whose filled level lay over r²SCAN's conduction edge or within 0.3 eV of it, and at least four of those ionised. Even with their electrons kept at the defect, the nine fell by 25% on average (17% in HSE06 at those structures), and two by over 75%. At the same structures, 31 r²SCAN barriers differed in VASP by 0.05 eV (root mean square; 6%). Against the RPA at the same structures, 36 barriers of defects with H were on average 12% lower in r²SCAN, and 7 to 8% in HSE06 and DD-PBE0, while HISS's scattered by 12%. For 24 of bare vacancies, the root mean square difference was 5% in HSE06 and DD-PBE0, 10% in r²SCAN and 14% in HISS.", "lab_check": "We found no measured barrier or rate that is known to be this defect's, so these values are unchecked. Models of films' anneals and transistors' drift that were built on like calculations have missed their tests against measurements.", "cell": {"atoms": "In36 Ga18 Zn18 O99", "side_Å": 13.19, "film's_density_g/cm³": 6.1}, "site": "cell 5, site 138, an O that was chosen beside its cell's widest void", "charges": [{"charge": "0", "start": {"hydrogen_is": "H₂", "hydrogen": [{"nearest_O_Å": 3.054, "other_H_Å": 0.749, "Bader_charge_e": 0.01}, {"nearest_O_Å": 2.807, "other_H_Å": 0.749, "Bader_charge_e": -0.01}]}, "search": "33 relaxations at neighbouring places, 27 NEBs and 30 saddles", "hops": [{"hop": "from H₂ to one H on metal and a hydroxyl", "saddles_on_the_way": 1, "H_moves_Å": [2.46, 0.96], "film's_change": {"furthest_move": "O by 0.61 Å", "move_over_0.5_Å": "1 O", "bonds_broken": "1 Ga–O", "bonds_made": "1 Ga–O"}, "saddle": {"its_unstable_mode_moves_most": "H", "hydrogen": [{"nearest_O_Å": 1.299, "next_O_Å": 2.5, "between_those_O_Å": 2.93, "nearest_O's_metals": "Ga at 1.86 Å (4 O), In at 2.19 Å (6 O), In at 2.51 Å (6 O)", "other_H_Å": 0.968, "Bader_charge_e": 0.39}, {"nearest_O_Å": 2.263, "its_metals": "In at 2.03 Å (5 O)", "other_H_Å": 0.968, "Bader_charge_e": -0.39}], "atoms_within_3.5_Å_of_the_moving_H_xyz": "H 0.00 0.00 0.00; H -0.03 -0.46 -0.85; O -0.11 0.68 1.10; O -0.60 -2.21 1.02; In -1.66 -1.68 -0.84; Ga -0.69 2.37 0.62; In -1.38 -0.67 2.28; O -2.57 0.14 -1.53; O -2.99 -1.04 0.91; O 2.56 2.07 0.63; In 1.68 1.71 2.53", "imaginary_wavenumber_cm⁻¹": 878}, "end": {"hydrogen_is": "one H on metal and a hydroxyl", "hydrogen": [{"nearest_O_Å": 0.967, "next_O_Å": 2.42, "between_those_O_Å": 2.81, "nearest_O's_metals": "Ga at 1.90 Å (4 O), In at 2.23 Å (6 O), In at 2.63 Å (6 O)", "other_H_Å": 2.941, "Bader_charge_e": 0.61}, {"nearest_O_Å": 2.744, "its_metals": "In at 1.83 Å (5 O)", "other_H_Å": 2.941, "Bader_charge_e": -0.43}]}, "end_over_the_start_eV": {"r²SCAN": -0.07, "HSE06": -0.07, "DD-PBE0": -0.07, "HISS": 0.01, "HSE06, relaxed": -0.08}, "barrier_eV": {"r²SCAN": 0.59, "HSE06": 0.6, "DD-PBE0": 0.61, "HISS": 0.69, "HSE06, relaxed": 0.6}, "barrier's_range_across_methods": {"eV": 0.1, "percent_of_their_mean": 16}, "zero-point_change_eV": 0.0, "rates": {"100 °C": {"prefactor_THz": 1.4, "log10_of_the_rate_per_second": {"r²SCAN": 4.1, "HSE06": 4.0, "DD-PBE0": 3.9, "HISS": 2.8, "HSE06, relaxed": 4.0}, "range_in_decades": 1.4, "H's_rate_over_D's": 2.7}, "250 °C": {"prefactor_THz": 0.66, "log10_of_the_rate_per_second": {"r²SCAN": 6.1, "HSE06": 6.0, "DD-PBE0": 5.9, "HISS": 5.1, "HSE06, relaxed": 6.0}, "range_in_decades": 1.0, "H's_rate_over_D's": 2.3}, "400 °C": {"prefactor_THz": 0.42, "log10_of_the_rate_per_second": {"r²SCAN": 7.2, "HSE06": 7.1, "DD-PBE0": 7.1, "HISS": 6.4, "HSE06, relaxed": 7.1}, "range_in_decades": 0.8, "H's_rate_over_D's": 2.1}}}, {"hop": "from H₂ to one H on metal and a hydroxyl", "saddles_on_the_way": 1, "H_moves_Å": [0.91, 1.61], "film's_change": {"furthest_move": "O by 0.39 Å"}, "saddle": {"its_unstable_mode_moves_most": "H", "hydrogen": [{"nearest_O_Å": 2.245, "its_metals": "In at 2.04 Å (4 O)", "other_H_Å": 1.019, "Bader_charge_e": -0.4}, {"nearest_O_Å": 1.244, "next_O_Å": 2.5, "between_those_O_Å": 2.93, "nearest_O's_metals": "Zn at 1.95 Å (4 O), Zn at 2.02 Å (4 O), In at 2.14 Å (5 O)", "other_H_Å": 1.019, "Bader_charge_e": 0.41}], "atoms_within_3.5_Å_of_the_moving_H_xyz": "H 0.00 0.00 0.00; H 0.32 0.95 -0.17; O -0.66 -1.02 0.27; In -1.77 0.17 1.66; Zn -1.21 -1.35 -1.64; O 0.21 -0.40 -2.46; In -0.03 1.64 -2.06; Zn 0.22 -2.66 0.88; O -2.14 1.25 -1.91; O -2.43 2.04 0.96; O -0.51 -0.17 3.36; O 2.75 0.53 -1.95", "imaginary_wavenumber_cm⁻¹": 993}, "end": {"hydrogen_is": "one H on metal and a hydroxyl", "hydrogen": [{"nearest_O_Å": 2.75, "its_metals": "In at 1.81 Å (4 O)", "other_H_Å": 1.937, "Bader_charge_e": -0.43}, {"nearest_O_Å": 0.981, "next_O_Å": 2.34, "between_those_O_Å": 2.86, "nearest_O's_metals": "Zn at 1.99 Å (4 O), Zn at 2.12 Å (4 O), In at 2.20 Å (5 O)", "other_H_Å": 1.937, "Bader_charge_e": 0.59}]}, "end_over_the_start_eV": {"r²SCAN": 0.43, "HSE06": 0.43, "DD-PBE0": 0.43, "HISS": 0.51, "HSE06, relaxed": 0.42}, "barrier_eV": {"r²SCAN": 0.69, "HSE06": 0.74, "DD-PBE0": 0.75, "HISS": 0.85, "HSE06, relaxed": 0.74}, "barrier's_range_across_methods": {"eV": 0.16, "percent_of_their_mean": 21}, "zero-point_change_eV": -0.01, "rates": {"100 °C": {"prefactor_THz": 0.96, "log10_of_the_rate_per_second": {"r²SCAN": 2.7, "HSE06": 2.0, "DD-PBE0": 1.8, "HISS": 0.5, "HSE06, relaxed": 2.0}, "range_in_decades": 2.2, "H's_rate_over_D's": 3.3}, "250 °C": {"prefactor_THz": 0.38, "log10_of_the_rate_per_second": {"r²SCAN": 4.9, "HSE06": 4.4, "DD-PBE0": 4.3, "HISS": 3.4, "HSE06, relaxed": 4.4}, "range_in_decades": 1.5, "H's_rate_over_D's": 2.6}, "400 °C": {"prefactor_THz": 0.22, "log10_of_the_rate_per_second": {"r²SCAN": 6.2, "HSE06": 5.8, "DD-PBE0": 5.7, "HISS": 5.0, "HSE06, relaxed": 5.8}, "range_in_decades": 1.2, "H's_rate_over_D's": 2.3}}}, {"hop": "H₂ moves to another place", "saddles_on_the_way": 2, "H_moves_Å": [5.11, 4.78], "film's_change": {"furthest_move": "O by 0.80 Å", "move_over_0.5_Å": "1 O"}, "saddle": {"its_unstable_mode_moves_most": "H", "hydrogen": [{"nearest_O_Å": 2.142, "its_metals": "Ga at 2.14 Å (4 O), In at 2.18 Å (5 O)", "other_H_Å": 0.785, "Bader_charge_e": -0.25}, {"nearest_O_Å": 1.607, "its_metals": "In at 2.41 Å (5 O)", "other_H_Å": 0.785, "Bader_charge_e": 0.2}], "atoms_within_3.5_Å_of_the_moving_H_xyz": "H 0.00 0.00 0.00; H -0.51 0.07 -0.59; Ga 0.20 -1.83 1.09; O -0.29 -0.37 2.09; In 0.05 1.62 1.45; O -0.92 0.06 -2.14; O 0.57 2.37 -0.53; O 1.85 -1.79 0.24; In 1.05 1.02 -2.17; O -0.98 -2.52 -0.17; In -0.44 -1.97 -2.15; O 2.27 1.24 1.42; Zn 3.14 -0.27 0.36", "imaginary_wavenumber_cm⁻¹": 254}, "end": {"hydrogen_is": "H₂", "hydrogen": [{"nearest_O_Å": 2.13, "its_metals": "In at 2.39 Å (6 O)", "other_H_Å": 0.759, "Bader_charge_e": -0.04}, {"nearest_O_Å": 2.004, "its_metals": "In at 2.22 Å (6 O)", "other_H_Å": 0.759, "Bader_charge_e": 0.0}]}, "end_over_the_start_eV": {"r²SCAN": 0.96, "HSE06": 1.0, "DD-PBE0": 0.99, "HISS": 1.0, "HSE06, relaxed": 1.0}, "barrier_eV": {"r²SCAN": 1.14, "HSE06": 1.15, "DD-PBE0": 1.14, "HISS": 1.15, "HSE06, relaxed": 1.15}, "barrier's_range_across_methods": {"eV": 0.01, "percent_of_their_mean": 1}, "zero-point_change_eV": 0.1, "rates": {"100 °C": {"prefactor_THz": 0.034, "log10_of_the_rate_per_second": {"r²SCAN": -4.8, "HSE06": -5.0, "DD-PBE0": -4.9, "HISS": -5.0, "HSE06, relaxed": -5.0}, "range_in_decades": 0.2, "H's_rate_over_D's": 1.0}, "250 °C": {"prefactor_THz": 0.048, "log10_of_the_rate_per_second": {"r²SCAN": -0.3, "HSE06": -0.4, "DD-PBE0": -0.3, "HISS": -0.4, "HSE06, relaxed": -0.4}, "range_in_decades": 0.1, "H's_rate_over_D's": 1.2}, "400 °C": {"prefactor_THz": 0.053, "log10_of_the_rate_per_second": {"r²SCAN": 2.2, "HSE06": 2.1, "DD-PBE0": 2.2, "HISS": 2.1, "HSE06, relaxed": 2.1}, "range_in_decades": 0.1, "H's_rate_over_D's": 1.3}}}]}], "note_on_the_runs": "A run of rough relaxations has up to four, with the time of all and the steps of the longest.", "run_times": ["rough r²SCAN relaxations of a search, in our DFT code, 9 runs (173 atoms): 138 to 682 s each on 8 vCPUs (AMD EPYC, Intel Xeon).", "rough r²SCAN bands, with their saddles and descents, in our DFT code, 27 runs (173 atoms): 171 to 2,476 s each on 8 vCPUs (AMD EPYC, Intel Xeon).", "r²SCAN saddle search and single point, in our DFT code, 3 runs (173 atoms): 285 to 347 s each on 8 vCPUs (AMD EPYC).", "single points in HSE06, DD-PBE0, HISS, with the search for lower states, in our DFT code, 6 runs (173 atoms): 41 to 67 s each on one H200.", "HSE06 saddle search and single point, in our DFT code, 3 runs (173 atoms): 34 to 41 s each on one H200.", "r²SCAN relaxation and single point, in our DFT code, 3 runs (173 atoms): 243 to 316 s each on 8 vCPUs (AMD EPYC).", "HSE06 relaxation and single point, in our DFT code, 3 runs (173 atoms): 25 to 31 s each on one H200.", "the whole cell's rough r²SCAN force constants, by finite differences, in our DFT code, 4 runs (173 atoms): 179 to 243 s each on one H200."]}